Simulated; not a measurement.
{"series": "Mg clusters on bare RuO₂(110)", "what_changes": "the number of atoms", "about": "These values are gathered from the members' own records, and the series may have further members that aren't given here. A pair of members is compared in the methods that have both. The methods disagree on it if two put it in opposite orders, each by more than any stated margin, and it's otherwise too close to tell if one is within that margin. Signs are counted likewise. A percentage is null where the mean size is within the margin. Agreement between methods doesn't show that they're right.", "quantities": [{"quantity": "binding of the last atom, against a lone adatom, in eV", "methods_and_checks": ["Slab DFT in our DFT code, on the lowest flat and heaped clusters that a search with learned potentials and DFT found. Each semilocal method relaxed those, and any hybrid's or VASP's values are single points. A positive binding is a gain. One that breaks or much stretches a bond of the slab counts as reacted, and is used only where no other was found, or where most clusters react. A cluster is heaped if an atom sits on top of others, or stands over 1.2 Å above one and clearly further from the slab, so an upright one counts. Any other is called flat, and can be tilted, puckered or even three-dimensional. Either may be a saddle. This method missed our own marks against measurements. In r²SCAN+rVV10, dimers' binding on metals had a median error of 47% (0.09 eV; always guessing the measured median gives 34%), too strong in 6 of 14, with the right sign in 10 of 11 changes over 0.1 eV. Lone atoms' binding, nearly all on metals, had a median error of 26% (0.53 eV; always guessing the measured median gives 15%), too strong in 21 of 26, with the right sign in 48 of 62 changes over 0.1 eV. Whether the flat cluster of six is the lower gave the observed wetting in 50 of 59 pairs, and wrongly said 'wets' in 9 and 'does not wet' in 0, while guessing that metals alone are wetted gets 50. No nitride, silica or passivated face was among these. The search can miss a form's lowest cluster, and the slab, its mesh or a sheet's cell can be too small. A search of twice the effort from another seed, on 25 random pairs whose surface mostly stays intact, ended over 0.1 eV lower for 8 of 129 structures and as much higher for 1 (by at most 1.2 eV, or 11% of that one's binding against free atoms). It found 6 forms that the first hadn't, and missed 3. With a denser mesh (and a metal one layer thicker) or a wider sheet, the binding per atom of 12 clusters of four against free atoms moved by at most 0.09 eV (2%). Heaped less flat moved by at most 0.11 eV (10% of its mean size), but for one case whose new search missed the lowest heap, by 2.0 eV."], "members": [{"member": "2 atoms", "note": "Its own record lists doubts.", "PBEsol": 0.26, "r²SCAN+rVV10": -0.05, "RPBE": 0.1}, {"member": "3 atoms", "note": "A reacted structure lies 0.4 eV lower in PBEsol. Its own record lists doubts.", "PBEsol": -0.13, "r²SCAN+rVV10": -0.28, "RPBE": -0.27}, {"member": "4 atoms", "note": "A reacted structure lies 0.8 eV lower in PBEsol. Its own record lists doubts.", "PBEsol": 0.2, "r²SCAN+rVV10": 0.0, "RPBE": 0.09}, {"member": "5 atoms", "note": "A reacted structure lies 0.9 eV lower in PBEsol. Its own record lists doubts.", "PBEsol": -0.6, "r²SCAN+rVV10": -0.78}, {"member": "6 atoms", "note": "A reacted structure lies 3.4 eV lower in PBEsol. Its own record lists doubts.", "PBEsol": -0.32, "r²SCAN+rVV10": -0.65}], "agreement": {"margin": 0.05, "all methods": {"on_each_member's_sign": {"agree": 3, "disagree": 0, "too_close_to_tell": 2}, "on_each_pair's_order": {"agree": 9, "disagree": 0, "too_close_to_tell": 1}}, "r²SCAN+rVV10 against PBEsol": {"on_each_member's_sign": {"agree": 3, "disagree": 0, "too_close_to_tell": 2}, "on_each_pair's_order": {"agree": 9, "disagree": 0, "too_close_to_tell": 1}, "mean_difference": -0.234, "mean_absolute_difference_as_percent_of_the_mean_size": 77.5, "mean_absolute_difference_in_changes_between_members_as_percent_of_their_mean_size": 21.9}, "RPBE against PBEsol": {"on_each_member's_sign": {"agree": 3, "disagree": 0}, "on_each_pair's_order": {"agree": 2, "disagree": 0, "too_close_to_tell": 1}, "mean_difference": -0.137, "mean_absolute_difference_as_percent_of_the_mean_size": 69.5, "mean_absolute_difference_in_changes_between_members_as_percent_of_their_mean_size": 12.8}}}, {"quantity": "energy per atom over the bulk metal, in eV", "methods_and_checks": ["Slab DFT in our DFT code, on the lowest flat and heaped clusters that a search with learned potentials and DFT found. Each semilocal method relaxed those, and any hybrid's or VASP's values are single points. A positive binding is a gain. One that breaks or much stretches a bond of the slab counts as reacted, and is used only where no other was found, or where most clusters react. A cluster is heaped if an atom sits on top of others, or stands over 1.2 Å above one and clearly further from the slab, so an upright one counts. Any other is called flat, and can be tilted, puckered or even three-dimensional. Either may be a saddle. This method missed our own marks against measurements. In r²SCAN+rVV10, dimers' binding on metals had a median error of 47% (0.09 eV; always guessing the measured median gives 34%), too strong in 6 of 14, with the right sign in 10 of 11 changes over 0.1 eV. Lone atoms' binding, nearly all on metals, had a median error of 26% (0.53 eV; always guessing the measured median gives 15%), too strong in 21 of 26, with the right sign in 48 of 62 changes over 0.1 eV. Whether the flat cluster of six is the lower gave the observed wetting in 50 of 59 pairs, and wrongly said 'wets' in 9 and 'does not wet' in 0, while guessing that metals alone are wetted gets 50. No nitride, silica or passivated face was among these. The search can miss a form's lowest cluster, and the slab, its mesh or a sheet's cell can be too small. A search of twice the effort from another seed, on 25 random pairs whose surface mostly stays intact, ended over 0.1 eV lower for 8 of 129 structures and as much higher for 1 (by at most 1.2 eV, or 11% of that one's binding against free atoms). It found 6 forms that the first hadn't, and missed 3. With a denser mesh (and a metal one layer thicker) or a wider sheet, the binding per atom of 12 clusters of four against free atoms moved by at most 0.09 eV (2%). Heaped less flat moved by at most 0.11 eV (10% of its mean size), but for one case whose new search missed the lowest heap, by 2.0 eV."], "members": [{"member": "2 atoms", "note": "Its own record lists doubts.", "PBEsol": -1.43, "r²SCAN+rVV10": -1.69, "RPBE": -1.23}, {"member": "3 atoms", "note": "A reacted structure lies 0.4 eV lower in PBEsol. Its own record lists doubts.", "PBEsol": -1.34, "r²SCAN+rVV10": -1.6, "RPBE": -1.13}, {"member": "4 atoms", "note": "A reacted structure lies 0.8 eV lower in PBEsol. Its own record lists doubts.", "PBEsol": -1.38, "r²SCAN+rVV10": -1.63, "RPBE": -1.16}, {"member": "5 atoms", "note": "A reacted structure lies 0.9 eV lower in PBEsol. Its own record lists doubts.", "PBEsol": -1.24, "r²SCAN+rVV10": -1.49}, {"member": "6 atoms", "note": "A reacted structure lies 3.4 eV lower in PBEsol. Its own record lists doubts.", "PBEsol": -1.19, "r²SCAN+rVV10": -1.42}], "agreement": {"margin": 0.04, "all methods": {"on_each_member's_sign": {"agree": 5, "disagree": 0}, "on_each_pair's_order": {"agree": 9, "disagree": 0, "too_close_to_tell": 1}}, "r²SCAN+rVV10 against PBEsol": {"on_each_member's_sign": {"agree": 5, "disagree": 0}, "on_each_pair's_order": {"agree": 9, "disagree": 0, "too_close_to_tell": 1}, "mean_difference": -0.25, "mean_absolute_difference_as_percent_of_the_mean_size": 19.0, "mean_absolute_difference_in_changes_between_members_as_percent_of_their_mean_size": 11.3}, "RPBE against PBEsol": {"on_each_member's_sign": {"agree": 3, "disagree": 0}, "on_each_pair's_order": {"agree": 2, "disagree": 0, "too_close_to_tell": 1}, "mean_difference": 0.21, "mean_absolute_difference_as_percent_of_the_mean_size": 15.2, "mean_absolute_difference_in_changes_between_members_as_percent_of_their_mean_size": 22.2}}}, {"quantity": "heaped less flat, for the whole cluster (positive if flat is lower), in eV", "methods_and_checks": ["Slab DFT in our DFT code, on the lowest flat and heaped clusters that a search with learned potentials and DFT found. Each semilocal method relaxed those, and any hybrid's or VASP's values are single points. A positive binding is a gain. One that breaks or much stretches a bond of the slab counts as reacted, and is used only where no other was found, or where most clusters react. A cluster is heaped if an atom sits on top of others, or stands over 1.2 Å above one and clearly further from the slab, so an upright one counts. Any other is called flat, and can be tilted, puckered or even three-dimensional. Either may be a saddle. This method missed our own marks against measurements. In r²SCAN+rVV10, dimers' binding on metals had a median error of 47% (0.09 eV; always guessing the measured median gives 34%), too strong in 6 of 14, with the right sign in 10 of 11 changes over 0.1 eV. Lone atoms' binding, nearly all on metals, had a median error of 26% (0.53 eV; always guessing the measured median gives 15%), too strong in 21 of 26, with the right sign in 48 of 62 changes over 0.1 eV. Whether the flat cluster of six is the lower gave the observed wetting in 50 of 59 pairs, and wrongly said 'wets' in 9 and 'does not wet' in 0, while guessing that metals alone are wetted gets 50. No nitride, silica or passivated face was among these. The search can miss a form's lowest cluster, and the slab, its mesh or a sheet's cell can be too small. A search of twice the effort from another seed, on 25 random pairs whose surface mostly stays intact, ended over 0.1 eV lower for 8 of 129 structures and as much higher for 1 (by at most 1.2 eV, or 11% of that one's binding against free atoms). It found 6 forms that the first hadn't, and missed 3. With a denser mesh (and a metal one layer thicker) or a wider sheet, the binding per atom of 12 clusters of four against free atoms moved by at most 0.09 eV (2%). Heaped less flat moved by at most 0.11 eV (10% of its mean size), but for one case whose new search missed the lowest heap, by 2.0 eV."], "members": [{"member": "3 atoms", "note": "A reacted structure lies 0.4 eV lower in PBEsol. Its own record lists doubts.", "PBEsol": 2.33, "r²SCAN+rVV10": 2.34, "RPBE": 1.74}, {"member": "5 atoms", "note": "A reacted structure lies 0.9 eV lower in PBEsol. Its own record lists doubts.", "PBEsol": 1.55, "r²SCAN+rVV10": 1.65}, {"member": "6 atoms", "note": "A reacted structure lies 3.4 eV lower in PBEsol. Its own record lists doubts.", "PBEsol": 1.94, "r²SCAN+rVV10": 1.99}], "agreement": {"margin": 0.05, "all methods": {"on_each_member's_sign": {"agree": 3, "disagree": 0}, "on_each_pair's_order": {"agree": 3, "disagree": 0}}, "r²SCAN+rVV10 against PBEsol": {"on_each_member's_sign": {"agree": 3, "disagree": 0}, "on_each_pair's_order": {"agree": 3, "disagree": 0}, "mean_difference": 0.0533, "mean_absolute_difference_as_percent_of_the_mean_size": 2.7, "mean_absolute_difference_in_changes_between_members_as_percent_of_their_mean_size": 11.5}}}]}